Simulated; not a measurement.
{"material": "Fm-3m Cs₂TeBr₆(111) on R-3m Bi₂Te₂Se(0001)", "family": "junctions of semiconductors and insulators", "design": {"substrate": "Bi2Te2Se", "film": "Cs2TeBr6", "fit": 1}, "method": "One abrupt interface between two stoichiometric slabs in vacuum, at 0 K, with the film strained to the substrate. Indices are on the axes of each space group's standard setting. Each crystal was relaxed beforehand in r²SCAN+rVV10 in VASP. The learned potential PET-MAD ranked its faces and endings, and with D3 chose the arrangement, and but for magnetic metals and some other magnets set the film's thinning and inner displacements and each slab's far face, which DFT holds as they are. r²SCAN+rVV10 in our DFT code (PAW, 480 eV, dipole correction) relaxed up to 6 Å on each side of the interface, and the same atoms of each slab alone, for up to three pairs of endings. The values are those of the pair with the highest work of separation less the cost of its two cuts, which is the potential's less what the bare slabs gain in DFT. Band edges are those of the unstrained bulk crystals in HSE06, plus any spin–orbit shift, lined up by the atoms' potentials in each slab's middle, and followed to the interface along any field there. The spin–orbit shifts of Bi₂Te₂Se are HSE06's own, on that build. They're how far the whole zone's edges move, against the mean potential, when the coupling is turned on. The spin–orbit shifts of Cs₂TeBr₆ are from r²SCAN in VASP.", "check_against_measurements": {"summary": "The valence offsets were compared with published measurements on 103 pairs, whatever face was measured, and the conduction offsets on 40, many of them derived from measured gaps. They were 0.91 and 0.93 eV off (root mean square). Half of the valence offsets were within 0.38 eV, but 19 missed by over 1 eV, and the worst by 3.9 eV. Sorted afterwards, those with a face that is said to be made neutral by a partly filled plane, or with a warning of a field, did no better than predicting no change, and those with a gap of over 6 eV were about 1.2 eV off. The work and the dipole are unchecked. About a fifth of the library was added after this comparison: most of its magnets, ordered alloys and semimetals, every crystal of over 24 atoms, and those with Pr, Nd or a noble gas.", "properties": {"valence offset": {"bar": "missed, with a mean error in a change of 0.92 eV, against a bar of 0.35 and 1.76 for predicting no change", "least_change_taken_as_resolved": "0.95 eV"}, "conduction offset": {"bar": "missed, with a mean error in a change of 0.70 eV, against a bar of 0.35 and 1.42 for predicting no change", "least_change_taken_as_resolved": "0.95 eV"}}}, "known_limit": "Our DFT code often warns that a k-mesh, which is shifted off Γ, lacks the crystal's symmetry. For 107 bulk crystals with that warning, the HSE06 gaps were within 0.1 eV of VASP's. Its effect on the slabs is untested.", "warnings": ["Nothing tests how far the two crystals would react in time, or whether this interface could be grown. Other faces, endings or oxygen contents can give very different values."], "caution": "Some of these results are doubtful; see the notes after them.", "substrate": {"formula": "Bi2Te2Se", "space_group": "R-3m", "lattice_lengths_A": [4.306, 4.306, 30.945], "face": "(0001)", "cells_in_the_ending": 1, "outer_planes_before_relaxing": "Te, Bi at 1.8 Å", "on_the_relaxed_bare_face": "each element's outermost atom lies at a depth of 0.0 Å for Te, 1.8 Å for Bi and 3.6 Å for Se", "hse06_gap_eV": 0.24, "r2scan_rvv10_gap_without_spin_orbit_coupling_eV": 0.54, "spin_orbit_coupling_included": true, "bare_ionisation_energy_eV": 5.41, "bare_electron_affinity_eV": 5.17}, "film": {"formula": "Cs2TeBr6", "space_group": "Fm-3m", "lattice_lengths_A": [10.878, 10.878, 10.878], "face": "(111)", "cells_in_the_ending": 1, "outer_planes_before_relaxing": "CsBr₃, Te at 1.6 Å", "on_the_relaxed_bare_face": "each element's outermost atom lies at a depth of 0.0 Å for Br, 0.1 Å for Cs and 1.6 Å for Te", "note": "The lattice lengths are the unstrained crystal's, and the bare levels the strained film's.", "hse06_gap_eV": 2.44, "r2scan_rvv10_gap_without_spin_orbit_coupling_eV": 2.11, "spin_orbit_coupling_included": true, "bare_ionisation_energy_eV": 6.16, "bare_electron_affinity_eV": 3.73}, "fit": "1 cell of Cs₂TeBr₆(111) on 3 of Bi₂Te₂Se(0001), with [1-10] along [10-10], in 48.2 Å² and 72 atoms; the film is strained by −3.0% and −3.0% in the plane and +1.9% along its normal", "values": {"valence_offset_eV": -0.94, "conduction_offset_eV": 1.25, "work_of_separation_J_per_m2": 0.22, "shortest_distance_across_A": 3.77, "interface_dipole_eV": -0.19, "alignment": "straddling (type I), with the lower conduction edge in Bi₂Te₂Se and the higher valence edge in Bi₂Te₂Se"}, "standard_errors": {}, "definitions": {"valence_offset_eV": "The film's valence edge less the substrate's.", "conduction_offset_eV": "The film's conduction edge less the substrate's.", "work_of_separation_J_per_m2": "The energy to part the interface into two relaxed slabs, with the film still strained.", "shortest_distance_across_A": "The shortest distance between an atom of the substrate and one of the film.", "interface_dipole_eV": "How far joining raises the film's levels against the substrate's, from where a common vacuum level puts them."}, "search": ["the learned potential PET-MAD, with D3's dispersion, relaxed 32 placings, and has a work of separation of 0.22 J/m² for this one", "Bi₂Te₂Se ends, before relaxing and in one cell of its face, in Te, Bi at 1.8 Å", "Cs₂TeBr₆ ends, before relaxing and in one cell of its face, in CsBr₃, Te at 1.6 Å"], "other_endings": [], "bonding": "shortest distance across 3.77 Å (Cs–Te, the film's atom first); contacts within 1.17 times their covalent radii and 0.7 Å of both atoms' shortest: Cs–Te 2.1 per nm² at 3.77 Å", "structure": {"cell_A": [[0.0, 7.459, 0.0], [-6.459, -3.729, 0.0], [0.0, 0.0, 60.48]], "symbols": "Te Bi Se Bi Te Te Bi Se Bi Te Te Bi Se Bi Te Te Bi Se Bi Te Te Bi Se Bi Te Te Bi Se Bi Te Te Bi Se Bi Te Te Bi Se Bi Te Te Bi Se Bi Te Cs Br Br Br Te Br Br Br Cs Cs Br Br Br Te Br Br Br Cs Cs Br Br Br Te Br Br Br Cs", "substrate_atoms": 45, "positions_from_the_learned_potential_A": [[-4.3, 0.0, 6.61], [-2.15, 1.25, 8.37], [-4.3, 2.49, 10.22], [-0.0, 0.0, 12.05], [-2.15, 1.24, 13.81], [-4.31, 2.49, 16.92], [-0.0, 0.0, 18.68], [-2.15, 1.24, 20.52], [-4.31, 2.49, 22.37], [-2.15, 3.73, 24.13], [-2.15, 1.24, 27.23], [-4.31, 2.49, 28.99], [-4.3, 0.0, 30.81], [-2.14, 1.21, 32.68], [-4.32, 2.49, 34.37], [-6.45, 3.73, 6.61], [-4.3, -2.48, 8.37], [-6.45, -1.24, 10.22], [-2.15, 3.73, 12.05], [-4.31, -2.49, 13.81], [-6.46, -1.24, 16.92], [-2.15, 3.73, 18.68], [-4.31, -2.49, 20.52], [-0.0, 2.49, 22.37], [-4.31, -0.0, 24.13], [-4.31, -2.49, 27.23], [-0.0, 2.49, 28.99], [-0.01, 7.45, 30.81], [-4.32, -2.45, 32.67], [-0.0, 2.48, 34.45], [-2.14, 3.73, 6.61], [-6.45, 1.25, 8.37], [-2.15, -1.24, 10.22], [-4.31, 0.0, 12.05], [-0.0, 4.97, 13.81], [-2.15, -1.24, 16.92], [-4.31, 0.0, 18.68], [-0.0, 4.97, 20.52], [-2.15, -1.24, 22.37], [-0.0, -0.0, 24.13], [-6.46, 1.24, 27.23], [-2.15, -1.24, 28.99], [-2.16, 3.73, 30.81], [-0.05, 4.95, 32.68], [-2.16, -1.25, 34.44], [-2.05, 6.07, 53.78], [-5.3, 4.25, 53.87], [-5.3, 0.43, 53.87], [-2.0, 2.34, 53.86], [-4.2, 2.34, 52.3], [-3.11, 0.46, 50.69], [-3.12, 4.22, 50.69], [-6.38, 2.33, 50.69], [-6.35, -1.39, 50.61], [-4.21, 2.33, 47.48], [-0.99, 4.22, 47.46], [-0.99, 0.44, 47.46], [-4.18, -1.39, 47.46], [-6.36, -1.39, 45.86], [-5.26, 4.18, 44.26], [-5.27, 0.5, 44.26], [-2.08, 2.33, 44.26], [-2.05, 6.06, 44.24], [-6.36, -1.39, 41.12], [-3.13, 0.47, 41.06], [-3.13, 4.19, 41.03], [-6.35, 2.33, 41.04], [-2.05, 6.07, 39.39], [-0.96, 4.18, 37.81], [-0.95, 0.53, 37.84], [-4.27, -1.38, 37.85], [-4.2, 2.33, 38.11]], "relaxed_positions_A": [[-4.3, 0.0, 6.61], [-2.15, 1.25, 8.37], [-4.3, 2.49, 10.22], [0.0, 0.0, 12.05], [-2.15, 1.24, 13.81], [-4.31, 2.49, 16.92], [0.0, 0.0, 18.68], [-2.15, 1.24, 20.52], [-4.31, 2.49, 22.37], [-2.15, 3.73, 24.13], [-2.15, 1.24, 27.23], [-4.31, 2.49, 28.99], [-4.3, 0.0, 30.83], [-2.13, 1.22, 32.68], [-4.31, 2.49, 34.37], [-6.45, 3.73, 6.61], [-4.3, -2.48, 8.37], [-6.45, -1.24, 10.22], [-2.15, 3.73, 12.05], [-4.31, -2.49, 13.81], [-6.46, -1.24, 16.92], [-2.15, 3.73, 18.68], [-4.31, -2.49, 20.52], [0.0, 2.49, 22.37], [-4.31, 0.0, 24.13], [-4.31, -2.49, 27.23], [0.0, 2.49, 28.99], [-0.0, 7.45, 30.83], [-4.3, -2.45, 32.68], [0.0, 2.48, 34.45], [-2.14, 3.73, 6.61], [-6.45, 1.25, 8.37], [-2.15, -1.24, 10.22], [-4.31, 0.0, 12.05], [0.0, 4.97, 13.81], [-2.15, -1.24, 16.92], [-4.31, 0.0, 18.68], [0.0, 4.97, 20.52], [-2.15, -1.24, 22.37], [0.0, 0.0, 24.13], [-6.46, 1.24, 27.23], [-2.15, -1.24, 28.99], [-2.16, 3.73, 30.83], [-0.04, 4.95, 32.68], [-2.16, -1.25, 34.44], [-2.05, 6.07, 53.76], [-5.3, 4.25, 53.85], [-5.3, 0.44, 53.85], [-2.0, 2.34, 53.85], [-4.2, 2.34, 52.29], [-3.11, 0.46, 50.67], [-3.12, 4.23, 50.67], [-6.38, 2.34, 50.67], [-6.35, -1.39, 50.6], [-4.21, 2.34, 47.46], [-0.99, 4.22, 47.44], [-0.99, 0.44, 47.44], [-4.18, -1.39, 47.44], [-6.36, -1.39, 45.84], [-5.26, 4.18, 44.24], [-5.27, 0.5, 44.25], [-2.08, 2.33, 44.24], [-2.05, 6.07, 44.22], [-6.36, -1.39, 41.1], [-3.13, 0.49, 41.07], [-3.13, 4.19, 41.06], [-6.35, 2.33, 41.06], [-2.06, 6.07, 39.4], [-0.96, 4.18, 37.83], [-0.95, 0.53, 37.85], [-4.27, -1.38, 37.86], [-4.2, 2.33, 38.14]], "largest_force_eV_per_A": 0.043}, "notes_on_the_results": {"warnings": ["Spin–orbit coupling may close or invert Bi₂Te₂Se's gap, so its edges may be out by a few tenths of an eV.", "The comparison with measurements had no search of the whole zone, and took every spin–orbit shift from r²SCAN, so it doesn't test how the edges of Bi₂Te₂Se are found here."]}, "run_times": ["structure search with the learned potential PET-MAD and D3 (72 atoms): 89 s on 16 vCPUs (AMD EPYC).", "r²SCAN+rVV10 potentials and edges of a bulk crystal in our DFT code, 2 runs (5 to 9 atoms): 5 to 8 s each on 16 vCPUs (AMD EPYC).", "HSE06 band edges of a bulk crystal in our DFT code, 2 runs (5 to 9 atoms): 10 to 14 s each on 16 vCPUs (AMD EPYC).", "r²SCAN+rVV10 relaxation of a slab in our DFT code, 3 runs (27 to 72 atoms): 61 to 248 s each on 16 vCPUs (Intel Xeon).", "r²SCAN+rVV10 single point of a slab in our DFT code, 3 runs (27 to 72 atoms): 13 to 68 s each on 16 vCPUs (AMD EPYC).", "HSE06 band edges of Bi₂Te₂Se, at listed points and over the zone, in our DFT code (5 atoms): 17 s on 16 vCPUs (Intel Xeon).", "HSE06 band edges of Bi₂Te₂Se over the zone, without and with spin–orbit coupling, each started from r²SCAN, in our DFT code (5 atoms): 172 s on 16 vCPUs (Intel Xeon).", "HSE06 band edges of Cs₂TeBr₆, at listed points and over the zone, in our DFT code (9 atoms): 22 s on 16 vCPUs (Intel Xeon)."]}